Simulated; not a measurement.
{"formula": "Sr7Y6SeF30", "space_group": "R-3", "property": "effective masses", "method": {"name": "r²SCAN without spin–orbit coupling or phonons, as the bare bands' conductivity masses, averaged over each edge's carriers at 300 K", "program": "The DFT code and BoltzTraP2 26.3.1"}, "notes": ["A carrier's mass is the harmonic mean over directions.", "The distance to the next band is the least at one k-point, among the states within 0.1 eV of the edge.", "A density-of-states mass gives the effective density of states at 300 K, and can lie under the conductivity mass where a band isn't parabolic.", "Values are capped at 50 mₑ. A heavier mass is only rough, and the interpolation's noise can make it far too light.", "Coordinates of k are in the reciprocal axes of the conventional cell.", "The remaining notes are on the crystal's structure and ground state.", "The gap of a halide in r²SCAN is typically 25 to 35% too narrow, by our tests."], "caution": "Some of these results are doubtful; see the notes after them.", "structure": {"cell": {"a": 14.469, "c": 9.849}, "sites": [["Sr", "3a", 0, 0, 0], ["Sr", "18f", 0.0108, 0.4353, 0.6722], ["Y", "18f", 0.0521, 0.8668, 0.3246], ["Se", "3b", 0, 0, 0.5], ["F", "18f", 0.0235, 0.4424, 0.9245], ["F", "18f", 0.0282, 0.4257, 0.422], ["F", "18f", 0.0394, 0.8996, 0.7528], ["F", "18f", 0.0511, 0.8651, 0.087], ["F", "18f", 0.0579, 0.2319, 0.5038]], "relaxed_in": "r²SCAN", "starting_structure": "a guess, made by putting other elements into another crystal's structure, and relaxing or resizing it with learned potentials"}, "values": {"electron_mass_mₑ": 23, "electron_masses_by_direction_mₑ": {"in the ab plane": 18, "along c": "over 50"}, "electron_density_of_states_mass_mₑ": 18, "effective_density_of_conduction_states_at_300_K_per_cm3": 2e+21, "conduction_bottom_at": "zone-boundary point k = (0.5, 0, 0.5)", "distance_to_the_next_conduction_band_eV": 0.0, "hole_mass_mₑ": 47, "hole_masses_by_direction_mₑ": {"in the ab plane": 37, "along c": "over 50"}, "hole_density_of_states_mass_mₑ": 23, "effective_density_of_valence_states_at_300_K_per_cm3": 2.8e+21, "valence_top_at": "zone-boundary point k = (0.5, 0, 0.5)", "distance_to_the_next_valence_band_eV": 0.0}, "ground_state": {"method": "r²SCAN", "program": "dft", "energy_above_hull_meV_per_atom": 0, "magnetic_order": "none"}, "notes_on_the_results": {"notes": ["Electrons, whose edge lies at the zone-boundary point k = (0.5, 0, 0.5): 18.3 mₑ in the ab plane and 54 along c, with a harmonic mean of 23.4. Their density-of-states mass, with all bands and valleys, is 18.2 mₑ. At the edge's own wavevector, the next band lies 0.05 eV higher. Among the states within 0.1 eV of the edge, that vertical distance falls to zero.", "Holes, whose edge lies at the zone-boundary point k = (0.5, 0, 0.5): 37.1 mₑ in the ab plane and 99 along c, with a harmonic mean of 46.9. Their density-of-states mass, with all bands and valleys, is 23.3 mₑ. At the edge's own wavevector, the next band lies 0.03 eV lower. Among the states within 0.1 eV of the edge, that vertical distance falls to zero.", "With spin–orbit coupling the valence top is at Γ, so the holes' masses may differ from these.", "The remaining notes are on the crystal's structure and ground state.", "The crystal's relaxation began in space group R3 with 44 atoms in the primitive cell, and ended within 0.03 Å of the higher symmetry of space group R-3."], "on_the_method": {"known_error": "We have no test on bands as narrow as its electrons' and holes', whose masses depend strongly on the functional, and whose real carriers often hop as small polarons."}}, "run_times": {"this_property": ["r²SCAN single point with band energies, 5 runs (44 atoms, 3×3×3 k-mesh): from 13 s (bands at 3 k-points) to 5.5 min (bands at 320 k-points) on 16 vCPUs (AMD EPYC), summing to 13 min.", "BoltzTraP2, band interpolation and Boltzmann transport (44 atoms, 7 bands, 122 irreducible k-points): 5 s on 4 vCPUs (AMD EPYC).", "Together these used 3.5 vCPU-hours."]}}